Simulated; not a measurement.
{"property": "binding of a point defect to a dislocation", "host": "Pt", "host_structure": "fcc", "dislocation": "1/2⟨110⟩ 60° dislocation", "burgers_vector": "1/2⟨110⟩, 2.77 Å long", "line": "⟨110⟩", "glide_plane": "{111}", "defect": "Ru in place of Pt", "series": ["Substitutes for Pt, and its vacancy, at the 1/2⟨110⟩ 60° dislocation in Pt, by defect", "Ru in place of Pt at the dislocations of Pt, by dislocation", "Substitutional Ru at the 1/2⟨110⟩ 60° dislocation in fcc elements, by host"], "definition": "The defect's energy in the perfect crystal less that at its best place found at the core, each over the same cell without it, so that a positive value means attraction. The defect is defined by the atoms added and removed, and may take any shape.", "cell": "A periodic cell of 630 atoms, 8.3 Å long along the line, has two straight dislocations of opposite sign. Each lies 22 Å from the nearest other, and the cell was strained to cancel its mean normal stresses across the line, which leaves shear stresses of up to 0.9 GPa. Like dislocations repeat every 42 Å on a glide plane, which makes a split or spread core narrower than a lone one. One dislocation takes the defect.", "method": "Plane-wave PAW DFT in our DFT code, at 0 K, with no vibrations or spin–orbit coupling. Every run has a cutoff of 330 eV (the middle of its fade, and below the program's default for many elements), with our DFT code's larger frozen core for Pt, and Gaussian smearing of 0.25 eV. PBEsol relaxed the structures, at its own lattice. The values in r²SCAN and RPBE are single points on those, scaled to each one's own volume. Each supercell's energy follows our DFT code's search for lower electronic states, magnetic ones included. The reference is a perfect supercell of 243 atoms with the same length along the line. Forces are under 0.02 eV/Å, with the atoms over 11 Å across the line from the defect held, on a 1×1×2 k-mesh that is shifted by a quarter step. Half-shifted meshes of 2×2×8 and 3×3×8 in the two cells, run from the same moments with no new search, change PBEsol's binding by -0.01 eV, which is added to each method's value. They also decide between places within 0.08 eV.", "search": "At the core the learned potential PET-MAD made 37 relaxations, from unlike sites and from random leaps. DFT relaxed 6 structures: the lowest of those and some sites picked for their strain or bonding. The perfect crystal was searched likewise, with 1 in DFT.", "known_errors": "This kind of calculation narrowly missed its check against measurements. r²SCAN gave 9 of 13 bindings within a factor of 1.5 (median error 18%), while H in Al, N in Fe, O in Ta and Ag in Al were 36 to 70% too weak. Differences between like cases had 13 of 16 signs right, but a median error of 53%, where 50% was allowed. That covers only the hosts Al, Fe, Ni, Cu, Ag, Ta and W. In a test with embedded-atom potentials, this cell bound a vacancy 15% more strongly in Al and 26% more strongly in Cu than a cell over twice as wide. In 5 DFT repeats, a line at least half as long again changed the binding by 0.015 eV (3%) on average. In 11 random cases, a search twice as wide and from another seed changed none by over 0.03 eV (3%). On nine bindings in Al, Cu, Mo and W, eight of them in smaller cells, r²SCAN in VASP differed by 0.012 eV (2%) on average, and by at most 0.035 eV (9%). On 27 in Al, Nb and Ta it differed by 0.029 eV (4%) on average, and most for Fe, whose moments differed too: by 0.12 eV (14%) in Ta, and by 0.23 eV in Nb, where our DFT code found no binding. In 58 tests of r²SCAN, PBEsol and RPBE on small cells, these settings gave forces within 0.5% of those at 600 eV with the default cores.", "doubts": ["Some of these results are doubtful; see the notes after them."], "binding_energy_eV": {"PBEsol": 0.01, "r²SCAN": -0.01, "RPBE": 0.01}, "agreement": "At least one is within 0.03 eV of zero, so the sign is unsure. They span 0.02 eV, or 200% of their mean size.", "by_place": {"about": "PBEsol's binding at each unlike place that it relaxed, on the relaxations' mesh, plus the finer meshes' change of the best place's binding. So the other rows can be 0.1 eV off.", "columns": ["x from the core's middle (Å)", "y", "the clean site's volume (% over the crystal's)", "nearest atoms", "binding (eV)"], "rows": [[1.8, -5.0, -1.1, "12 Pt at 2.68–2.77 Å", 0.01], [-7.7, -11.7, -0.2, "12 Pt at 2.71–2.77 Å", -0.01, "between the dislocations"], [0.2, -0.4, -1.1, "12 Pt at 2.58–2.96 Å", -0.04], [-2.0, -0.5, -1.8, "11 Pt at 2.60–2.77 Å", -0.04], [2.5, -0.4, -0.4, "11 Pt at 2.58–2.80 Å", -0.1], [0.9, 2.0, 7.7, "12 Pt at 2.65–3.06 Å", -0.24]]}, "structures_in_PBEsol": {"about": "Of the main states. Atoms are given in Å from the guest, with z along the line, and at the core y normal to {111}. The crystal's nearest neighbours are 2.77 Å apart. A Löwdin charge depends on its basis, and suits only a comparison of the two places.", "clean_core": {"atoms_unlike_the_crystal's_by_common_neighbour_analysis_in_2.77_ang_of_line": {"hcp": 4, "other": 3}}, "at_the_core": {"ang_from_the_core's_middle": 5.3, "side": "the extra half-plane's (compressed)", "clean_site's_Voronoi_volume_percent_over_the_crystal's": -1.1, "nearest_atoms": "12 Pt at 2.68–2.77 Å", "ang_off_its_site": 0.01, "host_atoms_that_moved_over_0.3_bonds": 0, "Lowdin_charge_e": 0.12, "moment_added_to_the_cell_muB": 0.0, "atoms": ["Ru 0.00 0.00 0.00", "Pt -2.32 -0.04 -1.33", "Pt 2.33 0.07 1.32", "Pt -2.32 -0.05 1.41", "Pt -0.79 2.24 -1.34", "Pt 0.78 -2.24 1.35", "Pt 2.33 0.07 -1.43", "Pt 0.78 -2.23 -1.39", "Pt 0.01 -0.01 2.75", "Pt 0.00 0.00 -2.75", "Pt 1.53 2.29 -0.03", "Pt -0.79 2.24 1.42", "Pt -1.55 -2.29 0.01", "Pt 3.15 -2.19 -0.07", "Pt -3.13 2.24 0.10", "Pt 1.55 2.33 2.75", "Pt -1.57 -2.33 -2.76", "Pt -1.57 -2.33 2.79", "Pt 1.55 2.33 -2.80"]}, "in_the_perfect_crystal": {"nearest_atoms": "12 Pt at 2.74–2.75 Å", "ang_off_its_site": 0.0, "host_atoms_that_moved_over_0.3_bonds": 0, "Lowdin_charge_e": 0.12, "moment_added_to_the_cell_muB": 0.0, "atoms": ["Ru 0.00 0.00 0.00", "Pt 2.37 0.00 1.37", "Pt 0.79 -2.24 1.37", "Pt -0.79 2.24 1.37", "Pt -2.37 0.00 -1.37", "Pt -1.58 -2.24 0.00", "Pt 0.79 -2.24 -1.37", "Pt 1.58 2.24 0.00", "Pt 2.37 0.00 -1.38", "Pt -2.37 0.00 1.37", "Pt -0.79 2.24 -1.37", "Pt 0.00 0.00 2.75", "Pt 0.00 0.00 -2.75", "Pt 3.20 -2.26 0.00", "Pt -1.60 -2.26 -2.77", "Pt -3.20 2.27 0.00", "Pt 1.60 2.27 2.77", "Pt -1.60 -2.27 2.78", "Pt 1.60 2.27 -2.78"]}}, "notes_on_the_results": {"doubts": ["The defect's moment at the core is 5.0 μB in r²SCAN, but its structure was relaxed with 0.0.", "The defect's moment in the perfect crystal is 6.9 μB in r²SCAN, but its structure was relaxed with 0.0.", "The defect is hardly bound or is repelled, so the value is only that of the best place tried, 5 Å from the core's middle, and would tend to zero farther out."]}, "run_times": ["PBEsol relaxation of the host alone in the dipole's cell, with a search for lower electronic states, in our DFT code (630 atoms): 167 s on one H200.", "a search of a defect's sites and shapes, with the learned potential PET-MAD, 2 runs (243 to 630 atoms): 84 to 97 s each on 16 vCPUs (Intel Xeon).", "PBEsol relaxation of the defect in the dipole's cell, with a search for lower electronic states, in our DFT code, 6 runs (630 atoms): 177 to 221 s each on one H100.", "PBEsol single point of the host alone in the dipole's cell, on a finer mesh, in our DFT code (630 atoms): 90 s on one H200.", "PBEsol single point of the defect in the dipole's cell, on a finer mesh, in our DFT code, 3 runs (630 atoms): 164 to 165 s each on one H100.", "r²SCAN single point of the defect in the dipole's cell, with a search for lower electronic states, in our DFT code (630 atoms): 288 s on one H100.", "r²SCAN single point of the host alone in the dipole's cell, with a search for lower electronic states, in our DFT code (630 atoms): 267 s on one H100.", "RPBE single point of the defect in the dipole's cell, with a search for lower electronic states, in our DFT code (630 atoms): 194 s on one H100.", "RPBE single point of the host alone in the dipole's cell, with a search for lower electronic states, in our DFT code (630 atoms): 136 s on one H100.", "PBEsol relaxation of the host alone in the perfect supercell, with a search for lower electronic states, in our DFT code (243 atoms): 576 s on 16 vCPUs (AMD EPYC).", "PBEsol relaxation of the defect in the perfect supercell, with a search for lower electronic states, in our DFT code (243 atoms): 28 s on one H100.", "PBEsol single point of the host alone in the perfect supercell, on a finer mesh, in our DFT code (243 atoms): 25 s on one H200.", "PBEsol single point of the defect in the perfect supercell, on a finer mesh, in our DFT code (243 atoms): 28 s on one H100.", "r²SCAN single point of the defect in the perfect supercell, with a search for lower electronic states, in our DFT code (243 atoms): 43 s on one H100.", "r²SCAN single point of the host alone in the perfect supercell, with a search for lower electronic states, in our DFT code (243 atoms): 1,167 s on 16 vCPUs (AMD EPYC).", "RPBE single point of the defect in the perfect supercell, with a search for lower electronic states, in our DFT code (243 atoms): 29 s on one H100.", "RPBE single point of the host alone in the perfect supercell, with a search for lower electronic states, in our DFT code (243 atoms): 668 s on 16 vCPUs (AMD EPYC)."]}